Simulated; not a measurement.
{"formula": "NbP2O7", "space_group": "P2_1", "property": "magnetic ground state among collinear orders", "method": {"name": "r²SCAN", "program": "dft", "known_error": "On insulators without a U in our tests, it told rightly whether a magnet has a net moment or is an antiferromagnet in 124 of 135, missed measured ordered moments by 0.4 μB on average, and gave an order to 9 of 22 that really have none. Its competing phases and elements may have used one too. Put on one zero, their energies agreed within 0.13 meV per atom in nine of ten, but about one magnetic run in fifty ended in another state."}, "notes": ["The moments are spins alone, and a site's is that within a sphere whose radius is about 0.4 of its atom's shortest bond. That holds only a third to three quarters of a 4d or 5d ion's spin."], "caution": "Some of these results are doubtful; see the notes after them.", "values": {"magnetic_order": "ferromagnetic", "kind_of_order_is_decided_in_this_method": false, "net_moment_μB_per_formula_unit": 1.0, "magnetisation_T": 0.083, "site_moments_μB": {"Nb": 0.49}, "list_of_orders": [{"order": "parallel spins", "energy_meV_per_magnetic_atom": 0}, {"order": "spins opposed in none of the Nb–Nb pairs at 5.02 Å, none at 5.29 Å, all at 5.88 Å and all at 7.02 Å", "energy_meV_per_magnetic_atom": 0.2}, {"order": "spins opposed in none of the Nb–Nb pairs at 5.02 Å, half at 5.29 Å, half at 5.88 Å and none at 7.02 Å", "energy_meV_per_magnetic_atom": 0.9}, {"order": "spins opposed in all of the Nb–Nb pairs at 5.02 Å, none at 5.29 Å, all at 5.88 Å and none at 7.02 Å", "energy_meV_per_magnetic_atom": 1.0}]}, "structure": {"cell": {"a": 5.024, "b": 8.352, "c": 7.019, "beta": 106.59}, "sites": [["Nb", "2a", 0.2066, 0, 0.2244], ["P", "2a", 0.2398, 0.7291, 0.6016], ["P", "2a", 0.3948, 0.3168, 0.014], ["O", "2a", 0.0034, 0.1695, 0.3268], ["O", "2a", 0.1682, 0.4415, 0.9747], ["O", "2a", 0.1368, 0.8268, 0.415], ["O", "2a", 0.2848, 0.1478, 0.011], ["O", "2a", 0.4115, 0.8525, 0.7662], ["O", "2a", 0.4204, 0.8346, 0.1242], ["O", "2a", 0.4284, 0.5913, 0.5847]], "relaxed_in": "r²SCAN", "starting_structure": "a guess, made by putting other elements into another crystal's structure, and relaxing or resizing it with learned potentials"}, "ground_state": {"method": "r²SCAN", "program": "dft", "energy_above_hull_meV_per_atom": 16}, "notes_on_the_results": {"notes": ["By their coarse meshes of k-points, the list's energies can be several meV off.", "The magnetic order is undecided, since the lowest states are too close to rank with confidence. One of them has opposed spins and no net moment, and the values are for another.", "This is the lowest state found from 13 collinear starts. The list's distances and energies, per Nb, are from rougher runs with fewer k-points, on the structure relaxed from parallel spins. With the full k-points, and relaxed only where that promised a gain, the best other state lies 0.2 meV per Nb higher. The gap depends on the order: in r²SCAN and on the same k-points, another state, with opposed spins and no net moment, has a gap that is 0.11 eV wider. In the rougher runs, an opposed order at +1.0 meV per Nb has a gap in r²SCAN that is 0.24 eV wider than parallel spins'. The list leaves out further states, from +1.1 up.", "Without a U, the gap in r²SCAN of a compound with moments on an open d shell can be several times too narrow."]}}